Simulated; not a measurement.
{"formula": "LiMgRhH6", "space_group": "P-43m", "property": "Bader charges", "method": {"name": "r²SCAN, with Bader's analysis of the density", "program": "our DFT code", "known_error": "In our tests on over 100 crystals, our DFT code's and VASP's mean charges of an element differed by 0.01 e in the median, and by about 0.3 e at most, in perchlorates, where our DFT code's match a calculation with all the electrons."}, "notes": ["A Bader charge is not an oxidation state: in a salt it's usually smaller, and in an alloy it also counts how the atoms share the space.", "Our own script averages the atoms' charges, and gives any maximum of the density on a bond between two like atoms of a non-metal or metalloid to those atoms.", "The remaining notes are on the crystal's structure and ground state.", "The gap in r²SCAN is typically 20 to 30% too narrow, by our tests."], "structure": {"cell": {"a": 6.612}, "sites": [["Li", "1a", 0, 0, 0], ["Li", "3d", 0.5, 0, 0], ["Mg", "1b", 0.5, 0.5, 0.5], ["Mg", "3c", 0, 0.5, 0.5], ["Rh", "4e", 0.2581, 0.2581, 0.2581], ["H", "12i", 0.2512, 0.2512, 0.505], ["H", "12i", 0.2529, 0.2529, 0.0113]], "relaxed_in": "r²SCAN", "starting_structure": "a guess, made by putting other elements into another crystal's structure, and relaxing or resizing it with learned potentials"}, "values": {"mean_charges_e": {"Li": 0.91, "Mg": 1.71, "Rh": -0.28, "H": -0.39}, "mean_basin_volumes_Å3": {"Li": 3.7, "Mg": 5.6, "Rh": 18.2, "H": 7.4}}, "ground_state": {"method": "r²SCAN", "program": "our DFT code", "energy_above_hull_meV_per_atom": 0, "magnetic_order": "none"}, "run_times": {"this_property": ["Our DFT code, r²SCAN single point with Bader charges (36 atoms, 128 k-points): 41 s on 4 vCPUs (Intel Xeon)."]}}